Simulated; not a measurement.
{"series": "Paramagnetic pairs with a vacancy of Al in θ-Al₂O₃, at the charge -2", "what_changes": "its partner (a small v is a vacancy)", "about": "These values are gathered from the members' own records, and the series may have further members that aren't given here. A pair of members is compared in the methods that have both. The methods disagree on it if two put it in opposite orders, each by more than any stated margin, and it's otherwise too close to tell if one is within that margin. Signs are counted likewise. A percentage is null where the mean size is within the margin. Agreement between methods doesn't show that they're right.", "quantities": [{"quantity": "the principal hyperfine coupling of ²⁷Al, for the shell and along the axis where it's largest in HSE06, in MHz", "methods_and_checks": ["These are calculated by DFT in VASP, in HSE06, a dielectric-dependent PBE0, r²SCAN and PBEsol, all at HSE06's static structure, with no spin–orbit coupling. Even in the hybrids, a small isotropic part can be off by tens of per cent or more for that reason, as each record's tests on radicals show. Each cell has one k-point. For the same spin density a coupling goes as 1/S. Against measured couplings, HSE06's median error in size was 7% for nuclei other than transition-metal guests' own, which passed our check, and 39% for those, which missed it: d³ and d⁵ ions were too small, and the d⁷ and d⁸ ions of Co, Ni and Cu too large."], "members": [{"member": "Ga_Al, S = 1/2", "note": "on site 1 of Al's 2 kinds (4 O at a mean 1.77 Å in the crystal) and site 1 of Al's 2 kinds (4 O at a mean 1.77 Å in the crystal)", "HSE06": -26.1, "DD-PBE0": -26.4, "r²SCAN": -26.2, "PBEsol": -23.9}, {"member": "N_O, S = 1", "note": "on site 1 of Al's 2 kinds (4 O at a mean 1.77 Å in the crystal) and site 1 of O's 3 kinds (3 Al at a mean 1.83 Å in the crystal)", "HSE06": -13.8, "DD-PBE0": -14.0, "r²SCAN": -16.0, "PBEsol": -14.0}, {"member": "v_O, S = 1/2", "note": "on site 1 of Al's 2 kinds (4 O at a mean 1.77 Å in the crystal) and site 1 of O's 3 kinds (3 Al at a mean 1.83 Å in the crystal)", "HSE06": 354.0, "DD-PBE0": 350.0, "r²SCAN": 359.0, "PBEsol": 359.0}], "agreement": {"margin": 1.0, "all methods": {"on_each_member's_sign": {"agree": 3, "disagree": 0}, "on_each_pair's_order": {"agree": 3, "disagree": 0}}, "DD-PBE0 against HSE06": {"on_each_member's_sign": {"agree": 3, "disagree": 0}, "on_each_pair's_order": {"agree": 3, "disagree": 0}, "mean_difference": -1.5, "mean_absolute_difference_as_percent_of_the_mean_size": 1.1, "mean_absolute_difference_in_changes_between_members_as_percent_of_their_mean_size": 1.0}, "r²SCAN against HSE06": {"on_each_member's_sign": {"agree": 3, "disagree": 0}, "on_each_pair's_order": {"agree": 3, "disagree": 0}, "mean_difference": 0.9, "mean_absolute_difference_as_percent_of_the_mean_size": 1.9, "mean_absolute_difference_in_changes_between_members_as_percent_of_their_mean_size": 1.9}, "PBEsol against HSE06": {"on_each_member's_sign": {"agree": 3, "disagree": 0}, "on_each_pair's_order": {"agree": 3, "disagree": 0}, "mean_difference": 2.33, "mean_absolute_difference_as_percent_of_the_mean_size": 1.9, "mean_absolute_difference_in_changes_between_members_as_percent_of_their_mean_size": 1.4}}}, {"quantity": "the principal hyperfine coupling of ¹⁷O, for the shell and along the axis where it's largest in HSE06, in MHz", "methods_and_checks": ["These are calculated by DFT in VASP, in HSE06, a dielectric-dependent PBE0, r²SCAN and PBEsol, all at HSE06's static structure, with no spin–orbit coupling. Even in the hybrids, a small isotropic part can be off by tens of per cent or more for that reason, as each record's tests on radicals show. Each cell has one k-point. For the same spin density a coupling goes as 1/S. Against measured couplings, HSE06's median error in size was 7% for nuclei other than transition-metal guests' own, which passed our check, and 39% for those, which missed it: d³ and d⁵ ions were too small, and the d⁷ and d⁸ ions of Co, Ni and Cu too large."], "members": [{"member": "Ga_Al, S = 1/2", "note": "on site 1 of Al's 2 kinds (4 O at a mean 1.77 Å in the crystal) and site 1 of Al's 2 kinds (4 O at a mean 1.77 Å in the crystal)", "HSE06": -315.0, "DD-PBE0": -324.0, "r²SCAN": -359.0, "PBEsol": -240.0}, {"member": "N_O, S = 1", "note": "on site 1 of Al's 2 kinds (4 O at a mean 1.77 Å in the crystal) and site 1 of O's 3 kinds (3 Al at a mean 1.83 Å in the crystal)", "HSE06": -36.0, "DD-PBE0": -35.7, "r²SCAN": -38.5, "PBEsol": -36.2}, {"member": "v_O, S = 1/2", "note": "on site 1 of Al's 2 kinds (4 O at a mean 1.77 Å in the crystal) and site 1 of O's 3 kinds (3 Al at a mean 1.83 Å in the crystal)", "HSE06": -108.0, "DD-PBE0": -108.0, "r²SCAN": -111.0, "PBEsol": -105.0}], "agreement": {"margin": 1.0, "all methods": {"on_each_member's_sign": {"agree": 3, "disagree": 0}, "on_each_pair's_order": {"agree": 3, "disagree": 0}}, "DD-PBE0 against HSE06": {"on_each_member's_sign": {"agree": 3, "disagree": 0}, "on_each_pair's_order": {"agree": 3, "disagree": 0}, "mean_difference": -2.9, "mean_absolute_difference_as_percent_of_the_mean_size": 2.0, "mean_absolute_difference_in_changes_between_members_as_percent_of_their_mean_size": 3.3}, "r²SCAN against HSE06": {"on_each_member's_sign": {"agree": 3, "disagree": 0}, "on_each_pair's_order": {"agree": 3, "disagree": 0}, "mean_difference": -16.5, "mean_absolute_difference_as_percent_of_the_mean_size": 10.8, "mean_absolute_difference_in_changes_between_members_as_percent_of_their_mean_size": 14.9}, "PBEsol against HSE06": {"on_each_member's_sign": {"agree": 3, "disagree": 0}, "on_each_pair's_order": {"agree": 3, "disagree": 0}, "mean_difference": 25.9, "mean_absolute_difference_as_percent_of_the_mean_size": 17.0, "mean_absolute_difference_in_changes_between_members_as_percent_of_their_mean_size": 27.0}}}]}